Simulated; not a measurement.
{"property": "nucleation of a metal on a surface: a small cluster, flat against heaped", "metal": "Ag", "atoms": 3, "substrate": "graphene", "series": ["Ag clusters on graphene, by the number of atoms", "Clusters of 3 atoms on graphene, by the metal", "Clusters of 3 Ag atoms, by the substrate"], "slab": "It's one free-standing layer. Its cell has 50 atoms.", "method": "Plane-wave PAW DFT, with a dipole correction, a 4×4 k-mesh and 0.05 eV of Gaussian smearing, from which the energies are extrapolated to none. r²SCAN+rVV10 (cutoff 450 eV) chose the structures. PBEsol (420 eV) and rev-vdW-DF2 (420 eV) relaxed those again wherever they give a value, with no wider search. Each of these has its own lattice constant. In the DFT code each final energy had a search for lower electronic states with collinear spins, which doesn't try every magnetic order. There is no spin–orbit, zero-point or thermal term, and no vibrations were calculated. The free atom is in each method's lowest state, which needn't be the real atom's.", "search": "The learned potentials PET-MAD-S v1.6.0 and PET-OMat-S v1.0.0 (with D3) and a third one relaxed 390 random, grown and altered starts, and any that split or came within 4.3 Å of its periodic image was dropped. r²SCAN+rVV10 at 450 eV on a 2×2 k-mesh shifted off Γ began to relax 18 of their low structures, and went on with 8, of which 4 had the full settings. A potential also chose some of the relaxations' steps, but every structure here ends on DFT's own forces (at most 0.06 eV/Å, or 0.08 in the other relaxed methods).", "definitions": "A cluster is heaped if an atom sits on top of others, or stands over 1.2 Å above one and clearly further from the slab, so an upright one counts. Any other is called flat, and can be tilted, puckered or even three-dimensional. Either may be a saddle. One under which a bond of the slab has parted counts apart, as reacted. Reactions, alloying and defects weren't searched for. But for their difference, the energies are of the lower of flat and heaped, and a positive binding is a gain.", "known_errors": "This method missed our own marks against measurements. In r²SCAN+rVV10, dimers' binding on metals had a median error of 47% (0.09 eV; always guessing the measured median gives 34%), too strong in 6 of 14, with the right sign in 10 of 11 changes over 0.1 eV. Lone atoms' binding, nearly all on metals, had a median error of 26% (0.53 eV; always guessing the measured median gives 15%), too strong in 21 of 26, with the right sign in 48 of 62 changes over 0.1 eV. Whether the flat cluster of six is the lower gave the observed wetting in 50 of 59 pairs, and wrongly said 'wets' in 9 and 'does not wet' in 0, while guessing that metals alone are wetted gets 50. No nitride, silica or passivated face was among these. A search of twice the effort from another seed, on 25 random pairs of this sort, ended over 0.1 eV lower for 8 of 129 structures and as much higher for 1 (by at most 1.2 eV, or 11% of that one's binding against free atoms). It found 6 forms that the first hadn't, and missed 3. With a denser mesh (and a metal one layer thicker) or a wider sheet, the binding per atom of 12 clusters of four against free atoms moved by at most 0.09 eV (2%). Heaped less flat moved by at most 0.11 eV (10% of its mean size), but for one case whose new search missed the lowest heap, by 2.0 eV.", "energies_eV": {"heaped less flat, for the whole cluster (positive if flat is lower)": {"r²SCAN+rVV10": -0.22}, "binding per atom, against lone adatoms": {"r²SCAN+rVV10": 1.01, "PBEsol": 1.15, "rev-vdW-DF2": 0.93}, "binding of the last atom, against a lone adatom": {"r²SCAN+rVV10": 1.26, "PBEsol": 1.34, "rev-vdW-DF2": 0.98}, "energy per atom over the bulk metal": {"r²SCAN+rVV10": 1.88, "PBEsol": 1.84, "rev-vdW-DF2": 1.66}, "binding per atom, against free atoms": {"r²SCAN+rVV10": 1.29, "PBEsol": 1.25, "rev-vdW-DF2": 1.11}}, "agreement_on_the_sign": {"binding per atom, against lone adatoms": "all 3 methods agree"}, "changes_of_form": ["In PBEsol the flat cluster became heaped.", "In rev-vdW-DF2 the flat cluster became heaped."], "structures_in_r²SCAN+rVV10": {"surface_cell_ang": [[12.27, 0.0], [6.14, 10.63]], "flat": {"shape": "planar", "raised_atoms": 0, "distances_between_neighbours_ang": [2.65, 2.67, 2.69], "each_atom's_nearest_in_the_slab_ang": ["C 2.76, C 2.77, C 3.14, C 3.14", "C 2.82, C 2.83, C 3.18, C 3.23", "C 2.86, C 2.87, C 3.20, C 3.23"], "heights_over_the_clean_slab's_highest_atom_but_H_ang": [2.6, 2.65, 2.69], "largest_move_of_a_slab_atom_but_H_ang": 0.13, "bader_charge_e": 0.58, "atoms'_Hirshfeld_moments_muB": [0.0, 0.1, 0.1], "moment_of_the_cell_muB": 0.3, "work_function_eV": 3.22, "binding_within_the_cluster_lifted_off_and_frozen_eV": 2.85, "binding_of_that_frozen_cluster_to_the_slab_eV": 0.79, "distance_to_its_periodic_image_ang": 9.9, "atoms_from_its_middle_ang": ["Ag -1.52 0.08 -0.05", "Ag 0.68 -1.38 0.01", "Ag 0.84 1.31 0.04"], "nearest_slab_atoms_ang": ["C -2.43 0.01 -2.66", "C -1.19 0.72 -2.73", "C 0.03 -1.41 -2.73", "C 1.26 -2.12 -2.67", "C 1.26 0.72 -2.73", "C 1.26 2.14 -2.67", "C 0.03 0.01 -2.78", "C -2.43 -1.41 -2.67", "C 2.49 -1.41 -2.66", "C 0.03 2.85 -2.67", "C -1.20 2.14 -2.69", "C -1.20 -2.12 -2.70"]}, "heaped": {"shape": "planar", "raised_atoms": 1, "distances_between_neighbours_ang": [2.62, 2.62, 2.76], "each_atom's_nearest_in_the_slab_ang": ["C 4.74", "C 2.46, C 2.65", "C 2.46, C 2.65"], "heights_over_the_clean_slab's_highest_atom_but_H_ang": [4.65, 2.43, 2.43], "largest_move_of_a_slab_atom_but_H_ang": 0.04, "bader_charge_e": 0.51, "atoms'_Hirshfeld_moments_muB": [-0.1, -0.1, -0.1], "moment_of_the_cell_muB": -0.2, "work_function_eV": 2.96, "binding_within_the_cluster_lifted_off_and_frozen_eV": 2.88, "binding_of_that_frozen_cluster_to_the_slab_eV": 0.98, "distance_to_its_periodic_image_ang": 9.6, "atoms_from_its_middle_ang": ["Ag 0.00 0.00 1.48", "Ag -0.92 -1.03 -0.74", "Ag 0.92 1.02 -0.74"], "nearest_slab_atoms_ang": ["C 1.23 1.40 -3.15", "C -1.23 -1.44 -3.15", "C 0.01 -0.73 -3.21", "C 0.00 0.69 -3.21", "C -2.46 -0.72 -3.16", "C 2.46 0.69 -3.16", "C 1.23 2.83 -3.15", "C -1.23 -2.86 -3.15", "C -1.23 1.40 -3.22", "C 1.23 -1.44 -3.21", "C -2.46 0.69 -3.20", "C 2.46 -0.73 -3.20"]}}, "lone_adatom": {"binding_against_the_free_atom_eV": {"r²SCAN+rVV10": 0.27, "PBEsol": 0.1, "rev-vdW-DF2": 0.18}, "in_r²SCAN+rVV10": {"each_atom's_nearest_in_the_slab_ang": ["C 2.76, C 3.09, C 3.12, C 3.13"], "heights_over_the_clean_slab's_highest_atom_but_H_ang": [2.77], "largest_move_of_a_slab_atom_but_H_ang": 0.02, "bader_charge_e": 0.02, "atoms'_Hirshfeld_moments_muB": [0.9], "moment_of_the_cell_muB": 1.0, "work_function_eV": 4.39}}, "free_atom's_unpaired_electrons": {"r²SCAN+rVV10": 1.0, "PBEsol": 1.0, "rev-vdW-DF2": 1.0}, "bulk_metal_cohesive_energy_eV": {"r²SCAN+rVV10": 3.17, "PBEsol": 3.09, "rev-vdW-DF2": 2.77}, "clean_slab_in_r²SCAN+rVV10": {"work_function_eV": 4.27}, "other_runs": "Those of the lone adatom, the clean slab and the other references are in this pair's record of two atoms, and each smaller cluster's in its own.", "run_times": ["relaxations with a learned potential, and not DFT, 4 runs (53 atoms): 1 to 9 s each on one shared H100.", "search for a cluster's structures on the learned potential PET-MAD-S v1.6.0 (53 atoms): 136 s on 8 vCPUs (Intel Xeon).", "search for a cluster's structures on the learned potential PET-OMat-S v1.0.0 (53 atoms): 284 s on 8 vCPUs (Intel Xeon).", "r²SCAN+rVV10 points of a first look at a cluster, in the DFT code, 5 runs (53 atoms): 47 to 81 s each on 8 vCPUs (AMD EPYC).", "r²SCAN+rVV10 points of a first look at a cluster (first steps chosen on PET-OMat-S v1.0.0, corrected to them), in the DFT code, 5 runs (53 atoms): 49 to 204 s each on 8 vCPUs (AMD EPYC, Intel Xeon).", "r²SCAN+rVV10 points of a first look at a cluster (first steps chosen on PET-MAD-S v1.6.0, corrected to them), in the DFT code, 8 runs (53 atoms): 60 to 178 s each on 8 vCPUs (AMD EPYC, Intel Xeon).", "r²SCAN+rVV10 points that relax a cluster, in the DFT code, 5 runs (53 atoms): 13 to 52 s each on 8 vCPUs (AMD EPYC, Intel Xeon).", "r²SCAN+rVV10 points that relax a cluster (first steps chosen on PET-OMat-S v1.0.0, corrected to them), in the DFT code (53 atoms): 87 s on 8 vCPUs (Intel Xeon).", "r²SCAN+rVV10 points that relax a cluster (first steps chosen on PET-MAD-S v1.6.0, corrected to them), in the DFT code, 2 runs (53 atoms): 132 to 170 s each on 8 vCPUs (Intel Xeon).", "r²SCAN+rVV10 points that relax a cluster, with the search for lower states, in the DFT code, 3 runs (53 atoms): 373 to 542 s each on 16 vCPUs (AMD EPYC, Intel Xeon).", "r²SCAN+rVV10 points that relax a cluster, with the search for lower states (first steps chosen on PET-OMat-S v1.0.0, corrected to them), in the DFT code (53 atoms): 177 s on 16 vCPUs (AMD EPYC).", "PBEsol points that relax a cluster, with the search for lower states, in the DFT code, 3 runs (53 atoms): 129 to 424 s each on 16 vCPUs (AMD EPYC, Intel Xeon).", "rev-vdW-DF2 points that relax a cluster, with the search for lower states, in the DFT code, 2 runs (53 atoms): 555 to 956 s each on 16 vCPUs (Intel Xeon).", "r²SCAN+rVV10 single points of a cluster lifted off its slab, with the search for lower states, in the DFT code, 2 runs (3 atoms): 55 to 78 s each on 8 vCPUs (Intel Xeon)."]}